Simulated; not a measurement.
{"formula": "In2GeS4", "space_group": "Pnma", "property": "Seebeck coefficient against doping and temperature", "of": {"carriers": "electrons"}, "method": {"name": "Boltzmann equation at a constant relaxation time, on r²SCAN's bands with spin–orbit coupling", "program": "The DFT code and BoltzTraP2 26.3.1", "known_error": "In our tests on 18 doped crystals with gaps under 1 eV in r²SCAN, it missed 76 measured coefficients by 24 μV/K in the median, and nine in ten by under 100. Our checks add no k-points between the lines that a note describes, so a value can occasionally be off by several times what they show, above all where many bands cross near an edge, as in a supercell."}, "notes": ["Each mass is that of one parabolic band with as many electrons and the same conductivity or Seebeck coefficient. Those are of the electrons alone, and count the undoped crystal's own among them.", "The values without an axis are for grains of all orientations side by side.", "While one sign of carrier conducts, the coefficient depends on how the relaxation time changes with energy, and not on its length. The second set of values has scattering in proportion to the density of states, which in doped crystals missed measurements by more, nearly always falling short, and sometimes had the wrong sign.", "Doping only moves the Fermi level in the static crystal's bands, which is crude at 10²¹ per cm³. Phonon drag and polarons are left out, and whether the crystal can be so doped or so heated isn't calculated."], "caution": "Some of these results are doubtful; see the notes after them.", "values": {"net_doping_per_cm3": [1e+18, 1e+19, 1e+20, 1e+21], "seebeck_coefficient_microvolt_per_K": {"300 K": [-338, -156, -46, null], "600 K": [-432, -240, -91, null], "900 K": [-476, -299, -136, null]}, "seebeck_coefficient_with_scattering_by_density_of_states_microvolt_per_K": {"300 K": [-290, -114, -20, null], "600 K": [-376, -186, -42, null], "900 K": [-422, -233, -66, null]}, "seebeck_coefficient_by_axis_microvolt_per_K": {"a": {"300 K": [-339, -158, -48, null], "600 K": [-435, -243, -94, null], "900 K": [-491, -302, -138, null]}, "b": {"300 K": [-339, -156, -45, null], "600 K": [-432, -240, -90, null], "900 K": [-465, -299, -137, null]}, "c": {"300 K": [-336, -154, -43, null], "600 K": [-428, -236, -87, null], "900 K": [-476, -292, -127, null]}}, "conductivity_over_relaxation_time_1e18_per_ohm_m_s": {"300 K": [0.094, 0.91, 7.6, null], "600 K": [0.087, 0.85, 7.3, null], "900 K": [0.083, 0.78, 6.8, null]}, "conductivity_over_relaxation_time_by_axis_1e18_per_ohm_m_s": {"a": {"300 K": [0.092, 0.9, 7.8, null], "600 K": [0.086, 0.85, 7.6, null], "900 K": [0.083, 0.79, 7.1, null]}, "b": {"300 K": [0.13, 1.3, 10, null], "600 K": [0.12, 1.2, 10, null], "900 K": [0.11, 1.1, 9.3, null]}, "c": {"300 K": [0.061, 0.58, 4.5, null], "600 K": [0.055, 0.53, 4.4, null], "900 K": [0.051, 0.48, 4.0, null]}}, "undoped_seebeck_coefficient_microvolt_per_K": {"600 K": -448, "900 K": -318}, "undoped_seebeck_coefficient_with_scattering_by_density_of_states_microvolt_per_K": {"600 K": -755, "900 K": -513}, "undoped_seebeck_coefficient_by_axis_microvolt_per_K": {"a": {"600 K": -750, "900 K": -564}, "b": {"600 K": -252, "900 K": -145}, "c": {"600 K": -540, "900 K": -452}}, "undoped_conductivity_over_relaxation_time_1e18_per_ohm_m_s": {"600 K": 0.00059, "900 K": 0.02}, "undoped_conductivity_over_relaxation_time_by_axis_1e18_per_ohm_m_s": {"a": {"600 K": 0.00049, "900 K": 0.017}, "b": {"600 K": 0.00092, "900 K": 0.032}, "c": {"600 K": 0.00035, "900 K": 0.011}}, "undoped_carriers_of_each_sign_per_cm3": {"600 K": 5200000000000000.0, "900 K": 2e+17}, "fermi_level_above_the_conduction_band_bottom_eV": {"300 K": [-0.03, 0.04, 0.23, null], "600 K": [-0.13, 0.0, 0.22, null], "900 K": [-0.25, -0.06, 0.19, null]}, "conductivity_mass_in_electron_masses": {"300 K": [0.3, 0.31, 0.37, null], "600 K": [0.33, 0.33, 0.39, null], "900 K": [0.36, 0.36, 0.41, null]}, "seebeck_mass_in_electron_masses": {"300 K": [0.3, 0.3, 0.33, null], "600 K": [0.31, 0.31, 0.35, null], "900 K": [0.33, 0.34, 0.38, null]}, "highest_power_factor_over_relaxation_time_1e10_W_per_m_K2_s": {"300 K": 2.5, "600 K": 8.8, "900 K": 18}, "doping_at_that_power_factor_per_cm3": {"300 K": 5e+20, "600 K": 5e+20, "900 K": 6e+20}, "seebeck_coefficient_at_that_power_factor_microvolt_per_K": {"300 K": -31, "600 K": -58, "900 K": -80}, "with_a_coefficient_of_at_least_100_microvolt_per_K": {"highest_power_factor_over_relaxation_time_1e10_W_per_m_K2_s": {"300 K": 2.3, "600 K": 6.3, "900 K": 14}, "doping_at_that_power_factor_per_cm3": {"300 K": 1e+19, "600 K": 5e+19, "900 K": 2e+20}, "seebeck_coefficient_at_that_power_factor_microvolt_per_K": {"300 K": -133, "600 K": -129, "900 K": -100}}, "gap_of_these_bands_eV": 0.91}, "structure": {"cell": {"a": 12.707, "b": 3.891, "c": 12.839}, "sites": [["In", "4c", 0.0711, 0.25, 0.0955], ["In", "4c", 0.1247, 0.25, 0.6371], ["Ge", "4c", 0.3189, 0.25, 0.8662], ["S", "4c", 0.0889, 0.25, 0.4478], ["S", "4c", 0.265, 0.25, 0.1877], ["S", "4c", 0.3803, 0.25, 0.4741], ["S", "4c", 0.4673, 0.25, 0.7421]], "relaxed_in": "r²SCAN", "starting_structure": "a guess, made by putting other elements into another crystal's structure, and relaxing or resizing it with learned potentials"}, "ground_state": {"method": "r²SCAN", "program": "dft", "energy_above_hull_meV_per_atom": 43, "magnetic_order": "none"}, "notes_on_the_results": {"notes": ["The undoped crystal's own electrons and holes change the coefficient by 10 μV/K or more up to 10¹⁸ per cm³ at 900 K, and the second set's often at heavier doping and lower temperature too. Those values hang on the gap, and on giving electrons and holes the same relaxation time. r²SCAN usually makes a gap too narrow. HSE06 gives these bands a gap of 1.30 eV.", "The bands have a gap of 0.91 eV, against a gap of 0.91 eV without spin–orbit coupling.", "The sums count the calculated bands' states within 1.2 eV of the band edges, with BoltzTraP2's limit on the Fermi function's argument (fd._FD_XMAX) set to 60. For the second set, our script finds the mean squared velocity at each energy in bins of 0.005 meV, on up to eight randomly shifted k-meshes.", "BoltzTraP2 interpolated the bands from 318 k-points that symmetry leaves distinct, and misses further points near the edges by about 2 meV. The crystal's lattice planes lie up to 12.8 Å apart, so each k-point near a band edge was put on a line of 16 across the zone, at right angles to those planes. As a check, the sums were repeated with lines of half as many, and with a Fourier series that is smoother from one line to the next, each time with other random shifts. That changes the given tables of Seebeck coefficients and conductivities by 2% or less, with a coefficient's size taken as at least 86 μV/K and at most 500.", "The undoped values hang on the gap, and the coefficient above all on the assumption that electrons and holes have the same relaxation time. At 600 K they hold only for a perfect crystal, since a real one's defects can outnumber so few carriers. At 300 K so few carriers cross the gap that they aren't given.", "A null Seebeck coefficient at one doping is where the Fermi level would lie over 0.5 eV beyond the gap, which wasn't calculated.", "The highest power factor is sought among the dopings of 10¹⁷ to 10²¹ per cm³ that give the coefficient the carriers' own sign, and leave the Fermi level within 0.5 eV of the gap. At 300, 600 and 900 K it is still rising at one of those limits. At 300, 600 and 900 K its coefficient is under 100 μV/K in size, so the carriers' own conduction of heat would leave a poor thermoelectric.", "The remaining notes are on the crystal's structure and ground state.", "At its size, the gap in r²SCAN is typically 20 to 40% too narrow, by our tests, and can be under half the real one."]}, "run_times": {"this_property": ["r²SCAN+SOC single point with band energies, 3 runs (28 atoms, 32 k-points): from 60 s (bands at 20 k-points) to 2.8 min (bands at 59 k-points) on 16 vCPUs (Intel Xeon), summing to 5.5 min.", "r²SCAN+SOC single point with band energies, 2 runs (28 atoms, 32 k-points): 4.2 min (bands at 112 k-points) and 4.4 min (bands at 111 k-points) on 16 vCPUs (Intel Xeon).", "BoltzTraP2, band interpolation and Boltzmann transport, 3 runs (28 atoms, 15 bands): from 7 s (169 irreducible k-points) to 9 s (318 irreducible k-points) on 4 vCPUs (Intel Xeon), summing to 25 s.", "Together these used 3.8 vCPU-hours."]}}